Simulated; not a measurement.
{"material": "Fm-3m ZrC(100) on I-42m Cu₂ZnSiTe₄(001)", "family": "metals on semiconductors and insulators", "design": {"substrate": "Cu2ZnSiTe4", "film": "ZrC", "fit": 1}, "method": "One abrupt interface between two stoichiometric slabs in vacuum, at 0 K, with the film strained to the substrate. Indices are on the axes of each space group's standard setting. Each crystal was relaxed beforehand in r²SCAN+rVV10 in VASP. The learned potential PET-MAD ranked its faces and endings, and with D3 chose the arrangement, and but for magnetic metals and some other magnets set the film's thinning and inner displacements and each slab's far face, which DFT holds as they are. r²SCAN+rVV10 in our DFT code (PAW, 480 eV, dipole correction) relaxed up to 6 Å on each side of the interface, and the same atoms of each slab alone, for up to three pairs of endings. The values are those of the pair with the highest work of separation less the cost of its two cuts, which is the potential's less what the bare slabs gain in DFT. Band edges are those of the unstrained bulk crystals in HSE06, plus any spin–orbit shift from r²SCAN in VASP, lined up by the atoms' potentials in each slab's middle, and followed to the interface along any field there.", "check_against_measurements": {"summary": "The barriers were compared with published measurements on 249 pairs, whatever face was measured and with a pair's two barriers related by its measured gap, and were 0.45 eV off for electrons and 0.53 for holes (root mean square), with the largest misses on wide gaps. Their differences between two substrates under one metal beat predicting none, though for electrons only narrowly without the gaps of over 5 eV, but those between two metals on one substrate didn't: they were 0.44 eV off against 0.38, though 70% of those measured at 0.2 eV or more had the right sign. The works were compared with those of 62 pairs, mostly from liquid drops on ceramics or glass and then raised by 28% (the median by which the solid metals' calculated surface energies exceed their liquids' measured surface tensions), and were 0.76 J/m² too high on average, most of all on nitrides, SiC and diamond, and their differences were worse than predicting none (1.04 against 0.54 J/m²). The dipole is unchecked. Where two metals' barriers were calculated to differ by 0.65 eV or more, the measured difference was typically a third of that, so a ranking of metals is the calculation's, and may not hold in real contacts. The 25 electron barriers that were calculated at 0.6 eV or less, with 1.5 eV or more for holes, were 0.5 eV too low on average. About a fifth of the library was added after this comparison: most of its magnets, ordered alloys and semimetals, every crystal of over 24 atoms, and those with Pr, Nd or a noble gas. Eleven electron barriers with those metals, seven of them Cr's, were then 0.77 eV off, or 0.43 without Cr on BN, which was 2.2 eV too low. Three more were stopped unfinished.", "properties": {"electron barrier": {"bar": "missed, with an error in a change of substrate of 0.63 eV, against a bar of 0.40 and 1.31 for predicting no change", "least_change_taken_as_resolved": "0.65 eV"}, "hole barrier": {"bar": "missed, with an error in a change of substrate of 0.80 eV, against a bar of 0.40 and 1.71 for predicting no change", "least_change_taken_as_resolved": "0.8 eV"}}, "failed": {"a barrier's change between two metals on one substrate": "an error of 0.44 eV, against a bar of 0.40 and 0.38 for predicting no change", "work of separation": "an error in a change of 1.04 J/m², against a bar of 0.45 and 0.54 for predicting no change"}}, "warnings": ["Nothing tests how far the two crystals would react in time, or whether this interface could be grown. Other faces, endings or oxygen contents can give very different values."], "caution": "Some of these results are doubtful; see the notes after them.", "substrate": {"formula": "Cu2ZnSiTe4", "space_group": "I-42m", "lattice_lengths_A": [5.952, 5.952, 11.845], "face": "(001)", "cells_in_the_ending": 1, "outer_planes_before_relaxing": "Cu, Te₂ at 1.4 Å, ZnSi at 3.0 Å (the cut goes through a plane of Cu₂, and leaves it partly filled, with Cu)", "on_the_relaxed_bare_face": "each element's outermost atom lies at a depth of 0.0 Å for Cu, 0.1 Å for Te, 1.7 Å for Zn and 1.7 Å for Si", "hse06_gap_eV": 0.88, "r2scan_rvv10_gap_without_spin_orbit_coupling_eV": 0.5, "spin_orbit_coupling_included": true, "bare_ionisation_energy_eV": 4.79, "bare_electron_affinity_eV": 3.91}, "film": {"formula": "ZrC", "space_group": "Fm-3m", "lattice_lengths_A": [4.705, 4.705, 4.705], "face": "(100)", "cells_in_the_ending": 1, "outer_planes_before_relaxing": "ZrC, ZrC at 2.4 Å", "on_the_relaxed_bare_face": "each element's outermost atom lies at a depth of 0.0 Å for C and 0.1 Å for Zr", "note": "The lattice lengths are the unstrained crystal's, and the bare levels the strained film's.", "bare_work_function_eV": 4.17}, "fit": "13 cells of ZrC(100) on 4 of Cu₂ZnSiTe₄(001), with [05-1] along [100], in 141.7 Å² and 258 atoms; the film is strained by −0.8% and −0.8% in the plane and +0.5% along its normal", "values": {"electron_barrier_eV": 0.63, "hole_barrier_eV": 0.25, "work_of_separation_J_per_m2": 0.99, "shortest_distance_across_A": 1.92, "interface_dipole_eV": -0.37}, "standard_errors": {"electron_barrier_eV": 0.2, "hole_barrier_eV": 0.2, "interface_dipole_eV": 0.2}, "definitions": {"electron_barrier_eV": "The substrate's conduction edge less the Fermi level.", "hole_barrier_eV": "The Fermi level less the substrate's valence edge.", "work_of_separation_J_per_m2": "The energy to part the interface into two relaxed slabs, with the film still strained.", "shortest_distance_across_A": "The shortest distance between an atom of the substrate and one of the film.", "interface_dipole_eV": "How far joining raises the film's levels against the substrate's, from where a common vacuum level puts them.", "standard_errors": "Rough allowances for tied endings, a field in a slab, charge in r²SCAN's bands or a semimetal's gap on the k-mesh. They aren't statistical, and leave out the method's own error."}, "search": ["the learned potential PET-MAD, with D3's dispersion, relaxed 32 placings, and has a work of separation of 1.13 J/m² for this one", "Cu₂ZnSiTe₄ ends, before relaxing and in one cell of its face, in Cu, Te₂ at 1.4 Å, ZnSi at 3.0 Å (the cut goes through a plane of Cu₂, and leaves it partly filled, with Cu)", "ZrC ends, before relaxing and in one cell of its face, in ZrC, ZrC at 2.4 Å"], "other_endings": [], "bonding": "shortest distance across 1.92 Å (C–Cu, the film's atom first); contacts within 1.17 times their covalent radii and 0.7 Å of both atoms' shortest: C–Cu 2.8 per nm² at 1.92–1.95 Å, Zr–Te 7.1 per nm² at 3.19–3.51 Å", "structure": {"cell_A": [[11.904, 0.0, 0.0], [0.0, 11.904, 0.0], [0.0, 0.0, 48.0]], "symbols": "Cu Te Te Zn Si Te Te Cu Cu Te Te Zn Si Te Te Cu Cu Te Te Zn Si Te Te Cu Cu Te Te Zn Si Te Te Cu Cu Te Te Zn Si Te Te Cu Cu Te Te Zn Si Te Te Cu Cu Te Te Zn Si Te Te Cu Cu Te Te Zn Si Te Te Cu Cu Te Te Zn Si Te Te Cu Cu Te Te Zn Si Te Te Cu Cu Te Te Zn Si Te Te Cu Cu Te Te Zn Si Te Te Cu Cu Te Te Zn Si Te Te Cu Cu Te Te Zn Si Te Te Cu Cu Te Te Zn Si Te Te Cu Cu Te Te Zn Si Te Te Cu Zr C Zr C Zr C Zr C Zr C Zr C Zr C Zr C Zr C Zr C Zr C Zr C Zr C Zr C Zr C Zr C Zr C Zr C Zr C Zr C Zr C Zr C Zr C Zr C Zr C Zr C Zr C Zr C Zr C Zr C Zr C Zr C Zr C Zr C Zr C Zr C Zr C Zr C Zr C Zr C Zr C Zr C Zr C Zr C Zr C Zr C Zr C Zr C Zr C Zr C Zr C Zr C Zr C Zr C Zr C Zr C Zr C Zr C Zr C Zr C Zr C Zr C Zr C Zr C Zr C", "substrate_atoms": 128, "positions_from_the_learned_potential_A": [[2.96, 5.99, 7.27], [1.22, 4.36, 7.41], [4.75, 1.61, 7.41], [2.97, 2.97, 8.91], [5.95, 5.95, 8.98], [4.49, 4.51, 10.51], [1.46, 1.44, 10.51], [5.95, 2.98, 11.94], [2.98, 5.95, 11.94], [4.42, 1.54, 13.36], [1.54, 4.42, 13.36], [5.95, 5.95, 14.9], [2.98, 2.98, 14.9], [1.54, 1.54, 16.44], [4.42, 4.42, 16.44], [2.98, 5.95, 17.86], [5.95, 2.98, 17.86], [1.44, 4.51, 19.29], [4.51, 1.44, 19.29], [2.98, 2.98, 20.82], [5.95, 5.95, 20.82], [4.51, 4.51, 22.36], [1.44, 1.44, 22.36], [5.95, 2.98, 23.78], [2.98, 5.95, 23.78], [4.39, 1.55, 25.18], [1.53, 4.45, 25.29], [0.09, 0.17, 26.59], [3.06, 3.03, 26.78], [1.44, 1.65, 28.24], [4.48, 4.22, 28.66], [0.08, 3.5, 29.42], [2.96, 0.04, 7.27], [1.22, 10.31, 7.41], [4.75, 7.56, 7.41], [2.97, 8.92, 8.91], [5.95, 11.9, 8.98], [4.49, 10.47, 10.51], [1.46, 7.39, 10.51], [5.95, 8.93, 11.94], [2.98, 11.9, 11.94], [4.42, 7.49, 13.36], [1.54, 10.37, 13.36], [5.95, 11.9, 14.9], [2.98, 8.93, 14.9], [1.54, 7.49, 16.44], [4.42, 10.37, 16.44], [2.98, 11.9, 17.86], [5.95, 8.93, 17.86], [1.44, 10.46, 19.29], [4.51, 7.39, 19.29], [2.98, 8.93, 20.82], [5.95, 11.9, 20.82], [4.51, 10.46, 22.36], [1.44, 7.39, 22.36], [5.95, 8.93, 23.78], [2.98, 11.9, 23.78], [4.44, 7.48, 25.35], [1.56, 10.37, 25.19], [0.01, 5.97, 26.92], [2.98, 9.02, 26.82], [1.73, 7.47, 28.42], [4.36, 10.51, 28.37], [11.45, 8.48, 29.45], [8.91, 5.99, 7.27], [7.17, 4.36, 7.41], [10.71, 1.61, 7.41], [8.93, 2.97, 8.91], [11.9, 5.95, 8.98], [10.44, 4.51, 10.51], [7.41, 1.44, 10.51], [11.9, 2.98, 11.94], [8.93, 5.95, 11.94], [10.37, 1.54, 13.36], [7.49, 4.42, 13.36], [11.9, 5.95, 14.9], [8.93, 2.98, 14.9], [7.49, 1.54, 16.44], [10.37, 4.42, 16.44], [8.93, 5.95, 17.86], [11.9, 2.98, 17.86], [7.39, 4.51, 19.29], [10.46, 1.44, 19.29], [8.93, 2.98, 20.82], [11.9, 5.95, 20.82], [10.46, 4.51, 22.36], [7.39, 1.44, 22.36], [11.9, 2.98, 23.78], [8.93, 5.95, 23.78], [10.36, 1.55, 25.1], [7.4, 4.46, 25.31], [5.81, 11.81, 26.67], [8.91, 2.9, 26.67], [7.67, 1.15, 28.06], [9.98, 4.54, 28.27], [6.92, 3.08, 29.46], [8.91, 0.04, 7.27], [7.17, 10.31, 7.41], [10.71, 7.56, 7.41], [8.93, 8.92, 8.91], [11.9, 11.9, 8.98], [10.44, 10.47, 10.51], [7.41, 7.39, 10.51], [11.9, 8.93, 11.94], [8.93, 11.9, 11.94], [10.37, 7.49, 13.36], [7.49, 10.37, 13.36], [11.9, 11.9, 14.9], [8.93, 8.93, 14.9], [7.49, 7.49, 16.44], [10.37, 10.37, 16.44], [8.93, 11.9, 17.86], [11.9, 8.93, 17.86], [7.39, 10.46, 19.29], [10.46, 7.39, 19.29], [8.93, 8.93, 20.82], [11.9, 11.9, 20.82], [10.46, 10.46, 22.36], [7.39, 7.39, 22.36], [11.9, 8.93, 23.78], [8.93, 11.9, 23.78], [10.44, 7.42, 25.21], [7.49, 10.34, 25.17], [5.91, 5.97, 27.05], [8.96, 8.89, 26.66], [7.57, 7.75, 28.43], [10.52, 10.37, 28.04], [8.34, 10.17, 29.42], [8.8, 7.94, 40.65], [8.34, 10.23, 40.73], [8.34, 10.23, 38.35], [8.8, 7.94, 38.39], [8.8, 7.94, 36.02], [8.34, 10.23, 36.02], [8.34, 10.24, 33.64], [8.8, 7.95, 33.63], [8.78, 7.88, 31.34], [8.32, 10.25, 31.32], [1.47, 8.86, 40.65], [1.02, 11.15, 40.73], [1.02, 11.15, 38.35], [1.47, 8.86, 38.39], [1.48, 8.86, 36.02], [1.02, 11.15, 36.02], [1.02, 11.14, 33.68], [1.47, 8.86, 33.65], [1.53, 8.85, 31.39], [1.02, 11.14, 31.33], [10.63, 10.69, 40.65], [10.18, 1.07, 40.73], [10.17, 1.08, 38.35], [10.63, 10.69, 38.39], [10.63, 10.69, 36.02], [10.18, 1.07, 36.02], [10.17, 1.08, 33.66], [10.63, 10.69, 33.61], [10.66, 10.73, 31.33], [10.18, 1.08, 31.32], [6.05, 9.77, 40.65], [5.6, 0.16, 40.73], [5.6, 0.16, 38.35], [6.05, 9.77, 38.39], [6.06, 9.77, 36.02], [5.6, 0.16, 36.02], [5.6, 0.15, 33.67], [6.05, 9.78, 33.62], [6.0, 9.77, 31.33], [5.59, 0.17, 31.33], [3.3, 11.6, 40.65], [2.85, 1.99, 40.73], [2.85, 1.99, 38.35], [3.3, 11.6, 38.39], [3.31, 11.6, 36.02], [2.85, 1.99, 36.02], [2.85, 1.98, 33.69], [3.3, 11.6, 33.64], [3.3, 11.6, 31.32], [2.87, 1.99, 31.39], [0.56, 1.53, 40.65], [0.1, 3.82, 40.73], [0.1, 3.82, 38.35], [0.56, 1.53, 38.39], [0.56, 1.53, 36.02], [0.1, 3.82, 36.02], [0.1, 3.81, 33.67], [0.56, 1.53, 33.64], [0.59, 1.5, 31.37], [0.13, 3.82, 31.32], [9.71, 3.36, 40.65], [9.26, 5.65, 40.73], [9.26, 5.65, 38.35], [9.71, 3.36, 38.39], [9.72, 3.36, 36.02], [9.26, 5.65, 36.02], [9.26, 5.66, 33.69], [9.72, 3.36, 33.62], [9.71, 3.38, 31.33], [9.27, 5.67, 31.38], [7.88, 0.62, 40.65], [7.43, 2.9, 40.73], [7.43, 2.91, 38.35], [7.88, 0.62, 38.39], [7.89, 0.62, 36.02], [7.43, 2.91, 36.02], [7.43, 2.91, 33.67], [7.88, 0.62, 33.61], [7.87, 0.64, 31.32], [7.43, 2.95, 31.32], [5.14, 2.45, 40.65], [4.68, 4.74, 40.73], [4.68, 4.74, 38.35], [5.14, 2.45, 38.39], [5.14, 2.45, 36.02], [4.68, 4.74, 36.02], [4.68, 4.74, 33.72], [5.14, 2.45, 33.66], [5.08, 2.44, 31.41], [4.7, 4.77, 31.44], [2.39, 4.28, 40.65], [1.93, 6.57, 40.73], [1.93, 6.57, 38.35], [2.39, 4.28, 38.39], [2.39, 4.28, 36.02], [1.93, 6.57, 36.02], [1.93, 6.57, 33.7], [2.39, 4.27, 33.66], [2.43, 4.29, 31.39], [1.94, 6.52, 31.41], [11.55, 6.11, 40.65], [11.09, 8.4, 40.73], [11.09, 8.4, 38.35], [11.55, 6.11, 38.39], [11.55, 6.11, 36.02], [11.09, 8.4, 36.02], [11.08, 8.41, 33.66], [11.55, 6.11, 33.64], [11.57, 6.11, 31.4], [11.08, 8.38, 31.32], [6.97, 5.19, 40.65], [6.51, 7.48, 40.73], [6.51, 7.49, 38.35], [6.97, 5.19, 38.39], [6.97, 5.19, 36.02], [6.51, 7.48, 36.02], [6.52, 7.5, 33.69], [6.97, 5.2, 33.66], [6.95, 5.24, 31.43], [6.49, 7.48, 31.36], [4.22, 7.03, 40.65], [3.77, 9.31, 40.73], [3.76, 9.32, 38.35], [4.22, 7.03, 38.39], [4.22, 7.03, 36.02], [3.77, 9.32, 36.02], [3.76, 9.33, 33.69], [4.22, 7.03, 33.67], [4.22, 7.02, 31.42], [3.75, 9.29, 31.4]], "relaxed_positions_A": [[2.96, 5.99, 7.27], [1.22, 4.36, 7.41], [4.75, 1.61, 7.41], [2.97, 2.97, 8.91], [5.95, 5.95, 8.98], [4.49, 4.51, 10.51], [1.46, 1.44, 10.51], [5.95, 2.98, 11.94], [2.98, 5.95, 11.94], [4.42, 1.54, 13.36], [1.54, 4.42, 13.36], [5.95, 5.95, 14.9], [2.98, 2.98, 14.9], [1.54, 1.54, 16.44], [4.42, 4.42, 16.44], [2.98, 5.95, 17.86], [5.95, 2.98, 17.86], [1.44, 4.51, 19.29], [4.51, 1.44, 19.29], [2.98, 2.98, 20.82], [5.95, 5.95, 20.82], [4.51, 4.51, 22.36], [1.44, 1.44, 22.36], [5.95, 2.98, 23.78], [2.98, 5.95, 23.78], [4.4, 1.53, 25.16], [1.54, 4.44, 25.27], [0.09, 0.17, 26.6], [3.06, 3.0, 26.77], [1.44, 1.66, 28.25], [4.52, 4.19, 28.6], [0.09, 3.54, 29.42], [2.96, 0.04, 7.27], [1.22, 10.31, 7.41], [4.75, 7.56, 7.41], [2.97, 8.92, 8.91], [5.95, 11.9, 8.98], [4.49, 10.47, 10.51], [1.46, 7.39, 10.51], [5.95, 8.93, 11.94], [2.98, 11.9, 11.94], [4.42, 7.49, 13.36], [1.54, 10.37, 13.36], [5.95, 11.9, 14.9], [2.98, 8.93, 14.9], [1.54, 7.49, 16.44], [4.42, 10.37, 16.44], [2.98, 11.9, 17.86], [5.95, 8.93, 17.86], [1.44, 10.46, 19.29], [4.51, 7.39, 19.29], [2.98, 8.93, 20.82], [5.95, 11.9, 20.82], [4.51, 10.46, 22.36], [1.44, 7.39, 22.36], [5.95, 8.93, 23.78], [2.98, 11.9, 23.78], [4.44, 7.48, 25.32], [1.54, 10.38, 25.17], [0.02, 5.94, 26.91], [2.98, 9.02, 26.8], [1.73, 7.46, 28.41], [4.34, 10.5, 28.36], [11.47, 8.45, 29.44], [8.91, 5.99, 7.27], [7.17, 4.36, 7.41], [10.71, 1.61, 7.41], [8.93, 2.97, 8.91], [11.9, 5.95, 8.98], [10.44, 4.51, 10.51], [7.41, 1.44, 10.51], [11.9, 2.98, 11.94], [8.93, 5.95, 11.94], [10.37, 1.54, 13.36], [7.49, 4.42, 13.36], [11.9, 5.95, 14.9], [8.93, 2.98, 14.9], [7.49, 1.54, 16.44], [10.37, 4.42, 16.44], [8.93, 5.95, 17.86], [11.9, 2.98, 17.86], [7.39, 4.51, 19.29], [10.46, 1.44, 19.29], [8.93, 2.98, 20.82], [11.9, 5.95, 20.82], [10.46, 4.51, 22.36], [7.39, 1.44, 22.36], [11.9, 2.98, 23.78], [8.93, 5.95, 23.78], [10.36, 1.55, 25.09], [7.41, 4.45, 25.27], [5.81, 11.79, 26.66], [8.9, 2.89, 26.66], [7.7, 1.11, 28.06], [9.95, 4.53, 28.29], [6.94, 3.04, 29.46], [8.91, 0.04, 7.27], [7.17, 10.31, 7.41], [10.71, 7.56, 7.41], [8.93, 8.92, 8.91], [11.9, 11.9, 8.98], [10.44, 10.47, 10.51], [7.41, 7.39, 10.51], [11.9, 8.93, 11.94], [8.93, 11.9, 11.94], [10.37, 7.49, 13.36], [7.49, 10.37, 13.36], [11.9, 11.9, 14.9], [8.93, 8.93, 14.9], [7.49, 7.49, 16.44], [10.37, 10.37, 16.44], [8.93, 11.9, 17.86], [11.9, 8.93, 17.86], [7.39, 10.46, 19.29], [10.46, 7.39, 19.29], [8.93, 8.93, 20.82], [11.9, 11.9, 20.82], [10.46, 10.46, 22.36], [7.39, 7.39, 22.36], [11.9, 8.93, 23.78], [8.93, 11.9, 23.78], [10.45, 7.4, 25.19], [7.5, 10.34, 25.14], [5.93, 5.98, 26.99], [8.97, 8.88, 26.64], [7.55, 7.81, 28.43], [10.52, 10.35, 28.05], [8.33, 10.24, 29.44], [8.79, 7.95, 40.69], [8.34, 10.24, 40.77], [8.34, 10.24, 38.39], [8.79, 7.95, 38.43], [8.79, 7.95, 36.06], [8.34, 10.24, 36.06], [8.34, 10.24, 33.68], [8.79, 7.96, 33.67], [8.78, 7.91, 31.37], [8.31, 10.27, 31.35], [1.47, 8.87, 40.69], [1.01, 11.16, 40.77], [1.01, 11.16, 38.39], [1.47, 8.87, 38.43], [1.47, 8.87, 36.06], [1.01, 11.16, 36.06], [1.01, 11.15, 33.71], [1.46, 8.86, 33.69], [1.52, 8.85, 31.42], [1.02, 11.15, 31.37], [10.62, 10.7, 40.69], [10.17, 1.08, 40.77], [10.17, 1.09, 38.39], [10.62, 10.7, 38.43], [10.63, 10.7, 36.06], [10.17, 1.08, 36.06], [10.16, 1.09, 33.69], [10.62, 10.69, 33.66], [10.64, 10.72, 31.36], [10.18, 1.09, 31.35], [6.04, 9.78, 40.69], [5.59, 0.17, 40.77], [5.59, 0.17, 38.39], [6.04, 9.78, 38.43], [6.05, 9.78, 36.06], [5.59, 0.17, 36.06], [5.59, 0.16, 33.7], [6.05, 9.79, 33.67], [6.01, 9.78, 31.36], [5.57, 0.18, 31.37], [3.3, 11.61, 40.69], [2.84, 2.0, 40.77], [2.84, 2.0, 38.39], [3.3, 11.61, 38.43], [3.3, 11.61, 36.06], [2.84, 2.0, 36.06], [2.84, 1.99, 33.72], [3.3, 11.61, 33.68], [3.3, 11.61, 31.37], [2.87, 1.99, 31.43], [0.55, 1.54, 40.69], [0.1, 3.83, 40.77], [0.09, 3.83, 38.39], [0.55, 1.54, 38.43], [0.55, 1.54, 36.06], [0.1, 3.83, 36.06], [0.1, 3.82, 33.7], [0.55, 1.54, 33.68], [0.58, 1.51, 31.4], [0.13, 3.83, 31.36], [9.71, 3.37, 40.69], [9.25, 5.66, 40.77], [9.25, 5.66, 38.39], [9.71, 3.37, 38.43], [9.71, 3.37, 36.06], [9.25, 5.66, 36.06], [9.25, 5.66, 33.72], [9.71, 3.37, 33.66], [9.71, 3.39, 31.37], [9.26, 5.68, 31.41], [7.88, 0.63, 40.69], [7.42, 2.91, 40.77], [7.42, 2.92, 38.39], [7.88, 0.63, 38.43], [7.88, 0.63, 36.06], [7.42, 2.92, 36.06], [7.42, 2.91, 33.71], [7.88, 0.63, 33.65], [7.86, 0.65, 31.35], [7.42, 2.96, 31.35], [5.13, 2.46, 40.69], [4.67, 4.75, 40.77], [4.67, 4.75, 38.39], [5.13, 2.46, 38.43], [5.13, 2.46, 36.06], [4.67, 4.75, 36.06], [4.67, 4.74, 33.74], [5.14, 2.46, 33.69], [5.08, 2.45, 31.44], [4.69, 4.79, 31.47], [2.38, 4.29, 40.69], [1.93, 6.58, 40.77], [1.93, 6.58, 38.39], [2.38, 4.29, 38.43], [2.38, 4.29, 36.06], [1.93, 6.58, 36.06], [1.92, 6.58, 33.73], [2.38, 4.28, 33.69], [2.41, 4.29, 31.41], [1.94, 6.54, 31.44], [11.54, 6.12, 40.69], [11.08, 8.41, 40.77], [11.08, 8.41, 38.39], [11.54, 6.12, 38.43], [11.54, 6.12, 36.06], [11.08, 8.41, 36.06], [11.08, 8.42, 33.7], [11.54, 6.12, 33.67], [11.56, 6.11, 31.43], [11.08, 8.38, 31.34], [6.96, 5.2, 40.69], [6.5, 7.49, 40.77], [6.5, 7.5, 38.39], [6.96, 5.2, 38.43], [6.96, 5.2, 36.06], [6.51, 7.49, 36.06], [6.51, 7.51, 33.72], [6.97, 5.21, 33.69], [6.94, 5.23, 31.45], [6.47, 7.49, 31.4], [4.21, 7.04, 40.69], [3.76, 9.32, 40.77], [3.76, 9.33, 38.39], [4.21, 7.04, 38.43], [4.22, 7.04, 36.06], [3.76, 9.33, 36.06], [3.76, 9.33, 33.72], [4.22, 7.04, 33.71], [4.21, 7.03, 31.45], [3.74, 9.3, 31.43]], "largest_force_eV_per_A": 0.011}, "notes_on_the_results": {"known_limit": "Against measurements of liquid metals on crystals with a gap, this method's works of separation did worse than predicting no change. They are those of ideal, clean faces, and can be many times the measured ones, above all on diamond, SiC and nitrides. Our DFT code often warns that a k-mesh, which is shifted off Γ, lacks the crystal's symmetry. For 107 bulk crystals with that warning, the HSE06 gaps were within 0.1 eV of VASP's. Its effect on the slabs is untested. ", "warnings": ["Cu₂ZnSiTe₄'s bare levels, and so the dipole, are those of its partly filled plane, and may be far from a real surface's. So may the line-up, where the crystals hardly bond.", "The Fermi level has reached r²SCAN's own valence band, whose carriers hold it back, so the barriers are less sure. The edges are read just behind the relaxed atoms.", "The joined cell has rearranged, moving an atom of Cu in Cu₂ZnSiTe₄ by 2.7 Å, and another search could end elsewhere.", "Alone, the slab of Cu₂ZnSiTe₄ has rearranged, moving an atom of Cu by 2.4 Å. Its bare levels are that slab's, and the work is measured against it."]}, "run_times": ["structure search with the learned potential PET-MAD and D3 (258 atoms): 780 s on 16 vCPUs (AMD EPYC).", "r²SCAN+rVV10 potentials and edges of a bulk crystal in our DFT code (8 atoms): 8 s on 16 vCPUs (AMD EPYC).", "HSE06 band edges of a bulk crystal in our DFT code (8 atoms): 17 s on 16 vCPUs (AMD EPYC).", "r²SCAN+rVV10 relaxation of a slab in our DFT code, 3 runs (128 to 258 atoms): 105 to 1,193 s each on 16 vCPUs (AMD EPYC).", "r²SCAN+rVV10 single point of a slab in our DFT code (258 atoms): 1,173 s on 60 vCPUs (Intel Xeon).", "r²SCAN+rVV10 single point of a slab in our DFT code, 2 runs (128 to 130 atoms): 142 to 451 s each on 16 vCPUs (AMD EPYC, Intel Xeon)."]}